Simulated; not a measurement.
{"property": "local vibrational modes of a defect", "host": "zinc-blende ZnTe", "formula": "ZnTe", "defect": "an interstitial H", "symbol": "H_i", "charge": "+1", "space_group_of_the_host": "F-43m", "series": ["Local modes of an interstitial atom in zinc-blende ZnTe", "Local modes of H_i in zinc-blende ZnTe, by charge", "Local modes of H_i(+1) across hosts"], "method": "Every value is calculated by DFT, and not measured, in the plane-wave PAW program VASP 6.6.1, and is in the meta-GGA r²SCAN unless it's under another method's name. The cell has 64 sites, on the lattice of r²SCAN in our DFT code, with a shifted 2×2×2 k-mesh, a cutoff of 500 eV and the PAW files H_GW, Te_GW and Zn_GW. Its charge has a uniform background, and its forces no correction for that. Each run began with a rough one in PBEsol, from neutral atoms, whose mismatch in charge can set off a BRMIX warning there. The form and spin that it starts from were the lowest at this charge in HSE06, in a search of many sites, shapes and spins in our DFT code, on an earlier build, in which this charge is stable for some Fermi levels. That leaves out states whose carrier spreads into the host's bands. Such a search misses a lower form in about 4% of cases. r²SCAN relaxed that start, and moved the light atom (H#1) by ±0.02 Å along three axes. The other force constants began as the perfect supercell's in r²SCAN, with guessed springs for new bonds. Those that a local mode needs were then calculated, by further moves along it, until at least 95% of it lay along calculated moves. That analysis is by our own code. To compare methods, r²SCAN, the screened hybrid HSE06 and the GGAs PBEsol and RPBE were each set to relax the defect in a cell of 64 sites with one k-point, and to move it there along the highest of those modes, up to three (only the highest of a degenerate set), allowing for a small change in their shape. All keep that one lattice. Each method's own would change its values. A stretch's anharmonic levels solve Schrödinger's equation on r²SCAN's curve along that mode alone. That leaves out its coupling to bends, rotation and the neighbours' own motion, which matters most for H between two atoms or in a strong hydrogen bond. There is no dispersion term, spin–orbit coupling, temperature or zero-point expansion of the lattice.", "lab_check": "For modes of H, r²SCAN passed a check against 43 measured lines, mostly stretches, in Si, Ge, III–V and II–VI compounds and oxides. Taking the anharmonic fundamental where one is given, it was 3.3% off on average and 12% at worst, and its changes between defects in one host were 15% off, with the right sign in all 61 that were over 3%. Ten of those stretches have only a harmonic value, which was 5% too high on average. With the same anharmonic shifts, HSE06 was about 4% off (mostly too high), PBEsol 6% (mostly too low) and RPBE 3%. Over both H and heavier atoms, 45 isotope shifts were 4.6% off. Most of the measured lines were read in abstracts, reviews and tables, and no mode in a gap of the host's bands was among them.", "known_error": "No larger cell was tried in this host. In silicon, a cell of this size with this k-mesh mostly gave wavenumbers up to 3% lower than one of 216 sites, and another structure for H beside Pt or Ag. Harder PAW files at 950 eV changed 115 defects' modes by 0.5% on average and 7% at most. Moving every atom changed three defects' by at most 0.2%. A mode near a band's edge can count as local in one cell and not in another, and one can be missed if it's weakly localised, above all in a gap, or if it lies mostly on a displaced neighbour. Under 1,000 cm⁻¹ HSE06's values, which come from its forces, are now and then rough. ", "definitions": "A local mode here lies outside the perfect crystal's phonon bands (over 1% above their top, or in a gap and 2.5% clear of them), and has at least 30% of its kinetic energy on the light atoms and their neighbours. The defect's other atoms may have modes of their own, which are given apart, and only where they were calculated and lie over 2% above the bands. The point group is that of the atoms within about 3 Å of the defect, to 0.05 Å. Modes that it makes degenerate are given as one, at their mean, since the cell's shape and its k-points can split them, and can lower the point group too. Wavenumbers are harmonic unless they're called anharmonic, and are for each element's commonest isotope. Whether a mode shows in infrared absorption or Raman scattering isn't calculated. A light atom's force constants and own wavenumbers are with every other atom held, along its three principal axes, and aren't lines of a spectrum. Its quartiles are those of the wavenumbers among which its kinetic energy along that axis is shared once all atoms move. Inside the host's bands these are rough, since they rest mostly on the perfect crystal's force constants, and are no sharp lines. A small v is a vacancy.", "structure_in_r²SCAN": {"shape": "One H lies between the sites, with 1 Te at 1.68 Å and 1 Zn at 2.00 Å. Of the host's other atoms, these have drawn apart: Te–Zn from 2.65 to 3.68 Å.", "point_group": "C3v", "atoms_Å": {"H#1": "0.000 0.000 0.000", "Te#2": "-0.959 -0.977 0.977", "Zn#3": "1.169 1.150 -1.150"}, "largest_force_left_eV/Å": 0.009}, "electrons_in_r²SCAN": {"net_spin_μB": 0, "least_gap_within_one_spin_at_the_k_point_eV": 2.06, "energies_of_other_net_spins_above_it_unrelaxed_with_64_sites_and_one_k_point_eV": {"2 μB": 2.14}}, "top_of_the_host's_phonon_bands_in_r²SCAN": "204 cm⁻¹, from the force constants of a perfect cell of 216 sites. Those lack the long-range field of the longest longitudinal optical waves, which may lie higher, or in a gap. Without that field a gap among the optical bands can also close, and a mode in it then isn't listed.", "local_modes": [{"r²SCAN_wavenumber_cm⁻¹": 1944, "degeneracy": 1, "lies": "855% above the host's phonon bands", "motion": "It mainly stretches Te#2–H#1.", "shares_of_its_kinetic_energy": {"H#1": 0.99}, "moves_for_a_longest_of_1": {"H#1": "0.57 0.58 -0.58"}, "changes_of_bonds_with_those_moves": {"H#1–Te#2": 1.01, "H#1–Zn#3": -1.0}, "direction_of_H#1's_move": "0° from a ⟨111⟩ direction", "isotopes_in_r²SCAN": [{"change": "D in place of H at H#1", "wavenumber_cm⁻¹": 1380, "shift_cm⁻¹": -564.2, "ratio_of_H's_to_D's": 1.409}], "anharmonic_in_r²SCAN": {"fundamental_cm⁻¹": 1877, "change_from_the_harmonic_%": -3.5, "first_overtone_cm⁻¹": 3713, "fundamental_with_D_cm⁻¹": 1343, "ratio_of_H's_to_D's": 1.397, "change_in_Te#2–H#1_in_Å_and_energy_in_eV": ["-0.336 1.411", "-0.168 0.262", "0.000 0.000", "0.168 0.149", "0.336 0.489", "0.503 0.988"], "notes": ["Of the terms that are left out, the neighbours' giving way to its mean pull would by itself lower it by roughly 1%."]}, "by_method_with_64_sites_and_one_k_point_cm⁻¹": {"r²SCAN": 1946, "HSE06": 2044, "PBEsol": 1825, "RPBE": 1892}, "methods'_range_as_%_of_their_mean": 11.4}, {"r²SCAN_wavenumber_cm⁻¹": 325, "degeneracy": 2, "split_in_this_cell_into_cm⁻¹": [326, 324], "lies": "60% above the host's phonon bands", "motion": "H#1 moves across its bonds to Te#2 and Zn#3: a bend, or wag.", "shares_of_its_kinetic_energy": {"H#1": 0.92}, "isotopes_in_r²SCAN": [{"change": "D in place of H at H#1", "wavenumber_cm⁻¹": 242, "shift_cm⁻¹": -82.9, "ratio_of_H's_to_D's": 1.342}], "by_method_with_64_sites_and_one_k_point_cm⁻¹": {"r²SCAN": 344, "HSE06": 316, "PBEsol": 345, "RPBE": 330}, "methods'_range_as_%_of_their_mean": 8.6}], "light_atoms_in_r²SCAN": [{"atom": "H#1", "neighbours_Å": {"Te#2": 1.681, "Zn#3": 2.003}, "angle_between_them_°": 179, "principal_axes": [{"axis": "-0.57 -0.58 0.58", "force_constant_eV/Å²": 13.9, "own_wavenumber_cm⁻¹": 1938, "quartiles_cm⁻¹": [1940, 1940, 1940]}, {"axis": "-0.07 0.74 0.67", "force_constant_eV/Å²": 0.37, "own_wavenumber_cm⁻¹": 316, "quartiles_cm⁻¹": [330, 330, 330]}, {"axis": "-0.82 0.34 -0.46", "force_constant_eV/Å²": 0.37, "own_wavenumber_cm⁻¹": 314, "quartiles_cm⁻¹": [320, 320, 320]}], "harmonic_zero_point_energy_saved_by_D_meV": 46}], "bonds_by_method_with_64_sites_and_one_k_point_Å": {"H#1–Te#2": {"r²SCAN": 1.681, "HSE06": 1.67, "PBEsol": 1.709, "RPBE": 1.697}}, "host_crystal": {"primitive_cell_Å": ["3.0570 -3.0570 0.0000", "-3.0570 0.0000 -3.0570", "3.0570 3.0570 0.0000"], "supercell_matrices": {"64 sites": [[-2, -4, -2], [-2, 0, 2], [-2, 0, -2]]}}, "run_times": ["r²SCAN relaxation, force constants and local modes, in VASP, in the small cell, on a 2×2×2 k-mesh (65 atoms): 4,520 s on 32 vCPUs (Intel Xeon).", "r²SCAN relaxation and displacements, in VASP, in the small cell (65 atoms): 1,094 s on 16 vCPUs (Intel Xeon).", "HSE06 relaxation and displacements, in VASP, in the small cell (65 atoms): 2,089 s on 32 vCPUs (Intel Xeon).", "PBEsol relaxation and displacements, in VASP, in the small cell (65 atoms): 451 s on 16 vCPUs (Intel Xeon).", "RPBE relaxation and displacements, in VASP, in the small cell (65 atoms): 405 s on 16 vCPUs (Intel Xeon).", "r²SCAN single point at another spin, in VASP, in the small cell (65 atoms): 168 s on 32 vCPUs (Intel Xeon)."]}